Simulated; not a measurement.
{"series": "Thermal ALD from [CuI]3 and AlI3 and then H2", "what_changes": "the film or its face", "about": "These values are gathered from the members' own records, and the series may have further members that aren't given here. A pair of members is compared in the methods that have both. The methods disagree on it if two put it in opposite orders, each by more than any stated margin, and it's otherwise too close to tell if one is within that margin. Signs are counted likewise. A percentage is null where the mean size is within the margin. Agreement between methods doesn't show that they're right.", "quantities": [{"quantity": "the lowest temperature at which the precursor by itself goes on depositing its metal, or a carbide, nitride, oxide or phosphide of it, in K", "methods_and_checks": ["Our own mean-field simulations of thermal ALD on one face of the film, every 25 °C from 50 to 650 °C, with rate constants from plane-wave DFT: rev-vdW-DF2's structures and vibrations, and each functional's single points. Doses are 10 Pa of the precursor for 2 s and 100 Pa of each co-reactant for 10 s. optB88-vdW is close kin to rev-vdW-DF2, and RPBE has no dispersion, which can give a molecule a false barrier to landing. The model has only the film's own surface and buries free carbon only where a quantity says so, so it can miss the decomposition that ends a real window. It assumes that by-products never return, so that an uphill cycle can run, that a dose of Si or B limits itself, and that just one layer of a compound film can react in a cycle, and mixes freely. It also assumes that H and a co-reactant's own species don't crowd the precursor's, though in DFT's layers they do. Many windows rest on that, so a note gives rev-vdW-DF2's value with shared crowding where it differs. Each cycle has its own list of steps, whose choice can change a carbon-bearing precursor's growth hundreds of times, and decide whether there is any. A full layer can jam, since a step's products need their whole size in it, which can give a false lack of growth. Growth can be very sensitive to those sizes: making one residue 7% smaller cut one cycle's a hundredfold, and giving fragments that differ only in H their own sizes, in place of one, moved some onsets by over 200 K, in several functionals alike. Growth counts as the film's where it's near its composition, the precursor doesn't go on depositing with its residues, and no one foreign solid stays favoured, with over one atom a nm² of its foreign elements on the face, through all the doses (in unlimited growth, the precursor's) of the last cycle, or of most of the last ones where they swing. One usually is after some dose, so a real film may be impure. Growth doesn't count as self-limited where a longer dose of the precursor, or of a co-reactant with Al or Zn, was found to raise the deposit steeply, to several layers. All four functionals put every checked deposition from a halide, a carbonyl or RuO4 too far uphill, by about half of its enthalpy's mean size, so a lack of growth, or etching, may be false even where they agree. This model missed our pass mark against published processes (70% of each outcome right, and temperatures within 50 K, better than guessing their median and 75% in order). So did an earlier version, whose cases guided its changes. It ran at its own doses, on flat faces, and is fitted to no case, but wasn't built blind to any. Growth counted, self-limited or not, at any temperature that the paper tried, unless one foreign solid stayed favoured. The figures are rev-vdW-DF2's. Its new cases are too few for a pass. Of 6 processes that grew the metal, it grew it in 3, but all of those are just old cases with one more dose. In 6 that grew an oxide or a nitride, it grew no metal, but nothing else either. For 7 precursors, its temperatures of decomposition were a mean 219 K from the published ones (42% of the absolute temperature; +162 K with its sign), or 120 K (23%; +40 K) if their carbon can become graphite, against 85 K for guessing their median. Many of the published ones are only upper bounds, and one is disputed. On the old cases, which are no test of the changes, it grew the metal in 19 of the 24 that did (RPBE in 4, and rev-vdW-DF2 in 2 if every adsorbate crowds every other), and wrongly in 3 of the 11 that didn't. It was off by 78 K (16%; +58 K) in 18 lowest reported temperatures of growth, against 47 K for guessing, and by 267 K (50%; +255 K) in 8 of decomposition, or 126 K (24%; +37 K) with graphite, against 86 K. Temperatures outside 50 to 650 °C count as those ends, and without graphite 9 of the 15 precursors didn't decompose below 650 °C. Most of the processes that grew the metal burn the ligands of Ru, Rh or Ir, and none confirms the model's growth from a chloride, or of a silicide or an aluminide. The model also missed our pass mark on published processes for Co, Cu, Ni, Pt, W and four nitrides, with no silicide or aluminide among them. They were listed beforehand, but the model was then changed after runs on closely related cycles, and a few weren't calculated. In rev-vdW-DF2 it grew the metal in 13 of 15 that did (7 if every adsorbate crowds every other, and 4 in RPBE), though two of those were only a Cu precursor's own decomposition. The count stayed at 13 until more of nitrogen's steps were added, which made it 14, but that came after these results had been seen, so the gain is no test. It grew the metal in just 2 of 12 more that had been set aside as poorer tests. It grew a conducting nitride in 2 of 10 that did, and only from 450 °C. Of 28 that gave an oxide, another nitride or nothing, it wrongly grew the conductor in 11 (4 with that crowding), and nothing in 14. With O₂ or O₃ as the only co-reactant, all 12 processes of Co, Cu, Ni and W really gave oxides, but it gave the metal in 7. It was off by a mean 122 K (23% of the absolute temperature; +89 K with its sign) in 11 lowest reported temperatures of growth, most of all on the nitrides, against 79 K for guessing their median. In 11 temperatures of decomposition, many only bounds and none on Cu or Ni, it was off by 264 K (51%; +264 K), or 135 K (26%; +84 K) with graphite, against 66 K. Those figures count as 650 °C the 2 that didn't grow below that, and the 7 that didn't decompose (1 with graphite)."], "members": [{"member": "η₂-CuAl(001)", "note": "For this halide the functionals may err downhill. rev-vdW-DF2's enthalpy of 1/4 [CuI]4(g) → Cu(s) + 1/2 I2(g) at 25 °C is 0.16 eV, 62% under ωB97M-V's 0.42 (which uses the metal's measured sublimation), and optB88-vdW's is near it. So their growth, above all by the precursor alone, may be false or begin too cold. Any metal from the precursor by itself grows at this compound face's rates, though it would soon cover the face, so such growth may be false. In rev-vdW-DF2 CuI's dose is over 10,000 times its vapour pressure at 50 to 175 °C, so it would probably just condense there. The model doesn't let it, so any growth there may be false.", "rev-vdW-DF2": 348.0, "r²SCAN+rVV10": 398.0, "optB88-vdW": 373.0, "RPBE": 498.0}, {"member": "θ-CuAl₂(001)", "note": "For this halide the functionals may err downhill. rev-vdW-DF2's enthalpy of 1/4 [CuI]4(g) → Cu(s) + 1/2 I2(g) at 25 °C is 0.16 eV, 62% under ωB97M-V's 0.42 (which uses the metal's measured sublimation), and optB88-vdW's is near it. So their growth, above all by the precursor alone, may be false or begin too cold. Any metal from the precursor by itself grows at this compound face's rates, though it would soon cover the face, so such growth may be false. In rev-vdW-DF2 CuI's dose is over 10,000 times its vapour pressure at 50 to 175 °C, so it would probably just condense there. The model doesn't let it, so any growth there may be false. Near or below the simulated amounts of Cu* and I*, DFT's layers rebuild the face or react, so their saturation is unsure, and a real face may go on reacting.", "rev-vdW-DF2": 398.0, "r²SCAN+rVV10": 498.0, "optB88-vdW": 398.0, "RPBE": 498.0}, {"member": "θ-CuAl₂(101)", "note": "Perhaps lower in rev-vdW-DF2 and r²SCAN+rVV10. For this halide the functionals may err downhill. rev-vdW-DF2's enthalpy of 1/4 [CuI]4(g) → Cu(s) + 1/2 I2(g) at 25 °C is 0.16 eV, 62% under ωB97M-V's 0.42 (which uses the metal's measured sublimation), and optB88-vdW's is near it. So their growth, above all by the precursor alone, may be false or begin too cold. Any metal from the precursor by itself grows at this compound face's rates, though it would soon cover the face, so such growth may be false. In rev-vdW-DF2 CuI's dose is over 10,000 times its vapour pressure at 50 to 175 °C, so it would probably just condense there. The model doesn't let it, so any growth there may be false. Near or below the simulated amounts of Cu* and I*, DFT's layers rebuild the face or react, so their saturation is unsure, and a real face may go on reacting.", "rev-vdW-DF2": 323.0, "r²SCAN+rVV10": 323.0, "optB88-vdW": 348.0, "RPBE": 498.0}], "agreement": {"margin": 25.0, "all methods but RPBE": {"on_each_member's_sign": {"agree": 3, "disagree": 0}, "on_each_pair's_order": {"agree": 1, "disagree": 0, "too_close_to_tell": 2}}, "all methods": {"on_each_member's_sign": {"agree": 3, "disagree": 0}, "on_each_pair's_order": {"agree": 0, "disagree": 0, "too_close_to_tell": 3}}, "r²SCAN+rVV10 against rev-vdW-DF2": {"on_each_member's_sign": {"agree": 3, "disagree": 0}, "on_each_pair's_order": {"agree": 2, "disagree": 0, "too_close_to_tell": 1}, "mean_difference": 50.0, "mean_absolute_difference_as_percent_of_the_mean_size": 14.0, "mean_absolute_difference_in_changes_between_members_as_percent_of_their_mean_size": 133.3}, "optB88-vdW against rev-vdW-DF2": {"on_each_member's_sign": {"agree": 3, "disagree": 0}, "on_each_pair's_order": {"agree": 1, "disagree": 0, "too_close_to_tell": 2}, "mean_difference": 16.7, "mean_absolute_difference_as_percent_of_the_mean_size": 4.7, "mean_absolute_difference_in_changes_between_members_as_percent_of_their_mean_size": 33.3}, "RPBE against rev-vdW-DF2": {"on_each_member's_sign": {"agree": 3, "disagree": 0}, "on_each_pair's_order": {"agree": 0, "disagree": 0, "too_close_to_tell": 3}, "mean_difference": 142.0, "mean_absolute_difference_as_percent_of_the_mean_size": 39.8, "mean_absolute_difference_in_changes_between_members_as_percent_of_their_mean_size": 100.0}}}, {"quantity": "the width of the film's window of self-limited growth up to 400 °C, in K (25 for each temperature in it)", "methods_and_checks": ["Our own mean-field simulations of thermal ALD on one face of the film, every 25 °C from 50 to 650 °C, with rate constants from plane-wave DFT: rev-vdW-DF2's structures and vibrations, and each functional's single points. Doses are 10 Pa of the precursor for 2 s and 100 Pa of each co-reactant for 10 s. optB88-vdW is close kin to rev-vdW-DF2, and RPBE has no dispersion, which can give a molecule a false barrier to landing. The model has only the film's own surface and buries free carbon only where a quantity says so, so it can miss the decomposition that ends a real window. It assumes that by-products never return, so that an uphill cycle can run, that a dose of Si or B limits itself, and that just one layer of a compound film can react in a cycle, and mixes freely. It also assumes that H and a co-reactant's own species don't crowd the precursor's, though in DFT's layers they do. Many windows rest on that, so a note gives rev-vdW-DF2's value with shared crowding where it differs. Each cycle has its own list of steps, whose choice can change a carbon-bearing precursor's growth hundreds of times, and decide whether there is any. A full layer can jam, since a step's products need their whole size in it, which can give a false lack of growth. Growth can be very sensitive to those sizes: making one residue 7% smaller cut one cycle's a hundredfold, and giving fragments that differ only in H their own sizes, in place of one, moved some onsets by over 200 K, in several functionals alike. Growth counts as the film's where it's near its composition, the precursor doesn't go on depositing with its residues, and no one foreign solid stays favoured, with over one atom a nm² of its foreign elements on the face, through all the doses (in unlimited growth, the precursor's) of the last cycle, or of most of the last ones where they swing. One usually is after some dose, so a real film may be impure. Growth doesn't count as self-limited where a longer dose of the precursor, or of a co-reactant with Al or Zn, was found to raise the deposit steeply, to several layers. All four functionals put every checked deposition from a halide, a carbonyl or RuO4 too far uphill, by about half of its enthalpy's mean size, so a lack of growth, or etching, may be false even where they agree. This model missed our pass mark against published processes (70% of each outcome right, and temperatures within 50 K, better than guessing their median and 75% in order). So did an earlier version, whose cases guided its changes. It ran at its own doses, on flat faces, and is fitted to no case, but wasn't built blind to any. Growth counted, self-limited or not, at any temperature that the paper tried, unless one foreign solid stayed favoured. The figures are rev-vdW-DF2's. Its new cases are too few for a pass. Of 6 processes that grew the metal, it grew it in 3, but all of those are just old cases with one more dose. In 6 that grew an oxide or a nitride, it grew no metal, but nothing else either. For 7 precursors, its temperatures of decomposition were a mean 219 K from the published ones (42% of the absolute temperature; +162 K with its sign), or 120 K (23%; +40 K) if their carbon can become graphite, against 85 K for guessing their median. Many of the published ones are only upper bounds, and one is disputed. On the old cases, which are no test of the changes, it grew the metal in 19 of the 24 that did (RPBE in 4, and rev-vdW-DF2 in 2 if every adsorbate crowds every other), and wrongly in 3 of the 11 that didn't. It was off by 78 K (16%; +58 K) in 18 lowest reported temperatures of growth, against 47 K for guessing, and by 267 K (50%; +255 K) in 8 of decomposition, or 126 K (24%; +37 K) with graphite, against 86 K. Temperatures outside 50 to 650 °C count as those ends, and without graphite 9 of the 15 precursors didn't decompose below 650 °C. Most of the processes that grew the metal burn the ligands of Ru, Rh or Ir, and none confirms the model's growth from a chloride, or of a silicide or an aluminide. The model also missed our pass mark on published processes for Co, Cu, Ni, Pt, W and four nitrides, with no silicide or aluminide among them. They were listed beforehand, but the model was then changed after runs on closely related cycles, and a few weren't calculated. In rev-vdW-DF2 it grew the metal in 13 of 15 that did (7 if every adsorbate crowds every other, and 4 in RPBE), though two of those were only a Cu precursor's own decomposition. The count stayed at 13 until more of nitrogen's steps were added, which made it 14, but that came after these results had been seen, so the gain is no test. It grew the metal in just 2 of 12 more that had been set aside as poorer tests. It grew a conducting nitride in 2 of 10 that did, and only from 450 °C. Of 28 that gave an oxide, another nitride or nothing, it wrongly grew the conductor in 11 (4 with that crowding), and nothing in 14. With O₂ or O₃ as the only co-reactant, all 12 processes of Co, Cu, Ni and W really gave oxides, but it gave the metal in 7. It was off by a mean 122 K (23% of the absolute temperature; +89 K with its sign) in 11 lowest reported temperatures of growth, most of all on the nitrides, against 79 K for guessing their median. In 11 temperatures of decomposition, many only bounds and none on Cu or Ni, it was off by 264 K (51%; +264 K), or 135 K (26%; +84 K) with graphite, against 66 K. Those figures count as 650 °C the 2 that didn't grow below that, and the 7 that didn't decompose (1 with graphite)."], "members": [{"member": "η₂-CuAl(001)", "note": "For this halide the functionals may err downhill. rev-vdW-DF2's enthalpy of 1/4 [CuI]4(g) → Cu(s) + 1/2 I2(g) at 25 °C is 0.16 eV, 62% under ωB97M-V's 0.42 (which uses the metal's measured sublimation), and optB88-vdW's is near it. So their growth, above all by the precursor alone, may be false or begin too cold. Any metal from the precursor by itself grows at this compound face's rates, though it would soon cover the face, so such growth may be false. In rev-vdW-DF2 CuI's dose is over 10,000 times its vapour pressure at 50 to 175 °C, so it would probably just condense there. The model doesn't let it, so any growth there may be false.", "rev-vdW-DF2": 0.0, "r²SCAN+rVV10": 0.0, "optB88-vdW": 0.0, "RPBE": 0.0}, {"member": "θ-CuAl₂(001)", "note": "For this halide the functionals may err downhill. rev-vdW-DF2's enthalpy of 1/4 [CuI]4(g) → Cu(s) + 1/2 I2(g) at 25 °C is 0.16 eV, 62% under ωB97M-V's 0.42 (which uses the metal's measured sublimation), and optB88-vdW's is near it. So their growth, above all by the precursor alone, may be false or begin too cold. Any metal from the precursor by itself grows at this compound face's rates, though it would soon cover the face, so such growth may be false. In rev-vdW-DF2 CuI's dose is over 10,000 times its vapour pressure at 50 to 175 °C, so it would probably just condense there. The model doesn't let it, so any growth there may be false. Near or below the simulated amounts of Cu* and I*, DFT's layers rebuild the face or react, so their saturation is unsure, and a real face may go on reacting.", "rev-vdW-DF2": 0.0, "r²SCAN+rVV10": 0.0, "optB88-vdW": 0.0, "RPBE": 0.0}, {"member": "θ-CuAl₂(101)", "note": "For this halide the functionals may err downhill. rev-vdW-DF2's enthalpy of 1/4 [CuI]4(g) → Cu(s) + 1/2 I2(g) at 25 °C is 0.16 eV, 62% under ωB97M-V's 0.42 (which uses the metal's measured sublimation), and optB88-vdW's is near it. So their growth, above all by the precursor alone, may be false or begin too cold. Any metal from the precursor by itself grows at this compound face's rates, though it would soon cover the face, so such growth may be false. In rev-vdW-DF2 CuI's dose is over 10,000 times its vapour pressure at 50 to 175 °C, so it would probably just condense there. The model doesn't let it, so any growth there may be false. Near or below the simulated amounts of Cu* and I*, DFT's layers rebuild the face or react, so their saturation is unsure, and a real face may go on reacting.", "rev-vdW-DF2": 0.0, "r²SCAN+rVV10": 0.0, "optB88-vdW": 0.0, "RPBE": 0.0}], "agreement": {"margin": 25.0, "all methods but RPBE": {"on_each_member's_sign": {"agree": 0, "disagree": 0, "too_close_to_tell": 3}, "on_each_pair's_order": {"agree": 0, "disagree": 0, "too_close_to_tell": 3}}, "all methods": {"on_each_member's_sign": {"agree": 0, "disagree": 0, "too_close_to_tell": 3}, "on_each_pair's_order": {"agree": 0, "disagree": 0, "too_close_to_tell": 3}}, "r²SCAN+rVV10 against rev-vdW-DF2": {"on_each_member's_sign": {"agree": 0, "disagree": 0, "too_close_to_tell": 3}, "on_each_pair's_order": {"agree": 0, "disagree": 0, "too_close_to_tell": 3}, "mean_difference": 0.0, "mean_absolute_difference_as_percent_of_the_mean_size": null, "mean_absolute_difference_in_changes_between_members_as_percent_of_their_mean_size": null}, "optB88-vdW against rev-vdW-DF2": {"on_each_member's_sign": {"agree": 0, "disagree": 0, "too_close_to_tell": 3}, "on_each_pair's_order": {"agree": 0, "disagree": 0, "too_close_to_tell": 3}, "mean_difference": 0.0, "mean_absolute_difference_as_percent_of_the_mean_size": null, "mean_absolute_difference_in_changes_between_members_as_percent_of_their_mean_size": null}, "RPBE against rev-vdW-DF2": {"on_each_member's_sign": {"agree": 0, "disagree": 0, "too_close_to_tell": 3}, "on_each_pair's_order": {"agree": 0, "disagree": 0, "too_close_to_tell": 3}, "mean_difference": 0.0, "mean_absolute_difference_as_percent_of_the_mean_size": null, "mean_absolute_difference_in_changes_between_members_as_percent_of_their_mean_size": null}}}]}